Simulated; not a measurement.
{"formula": "SrRhAtO6", "space_group": "P312", "property": "effective masses", "method": {"name": "r²SCAN without spin–orbit coupling or phonons, as the bare bands' conductivity masses, averaged over each edge's carriers at 300 K", "program": "The DFT code and BoltzTraP2 26.3.1"}, "notes": ["A carrier's mass is the harmonic mean over directions.", "The distance to the next band is the least at one k-point, among the states within 0.1 eV of the edge.", "The remaining notes are on the crystal's structure and ground state.", "Nearly all the compounds of At from which the hull is built are copies of like elements' compounds, so a missing competing phase is likelier than usual.", "Spin–orbit coupling, left out unless a result names it, is strong in At. In our r²SCAN tests it raised four astatides' formation energies by 0.2 eV per At atom, lowered KAtF₄'s by as much, and narrowed the astatides' gaps by up to 0.9 eV."], "caution": "Some of these results are doubtful; see the notes after them.", "structure": {"cell": {"a": 5.357, "c": 5.374}, "sites": [["Sr", "1a", 0, 0, 0], ["Rh", "1d", "1/3", "2/3", 0.5], ["At", "1f", "2/3", "1/3", 0.5], ["O", "6l", 0.0114, 0.3722, 0.7054]], "relaxed_in": "r²SCAN", "starting_structure": "a guess, made by putting other elements into another crystal's structure, with its cell estimated from like compounds, by learned potentials and a fit to DFT's volumes"}, "values": {"electron_mass_mₑ": 2.3, "electron_masses_by_direction_mₑ": {"in the ab plane": 4.0, "along c": 1.3}, "electron_density_of_states_mass_mₑ": 2.4, "effective_density_of_conduction_states_at_300_K_per_cm3": 9.1e+19, "conduction_bottom_at": "Γ", "distance_to_the_next_conduction_band_eV": 2.22, "hole_mass_mₑ": 3.3, "hole_masses_by_direction_mₑ": {"in the ab plane": 2.8, "along c": 5.8}, "hole_density_of_states_mass_mₑ": 7.0, "effective_density_of_valence_states_at_300_K_per_cm3": 4.6e+20, "valence_top_at": "M", "distance_to_the_next_valence_band_eV": 0.01}, "ground_state": {"method": "r²SCAN", "program": "dft", "energy_above_hull_meV_per_atom": 16, "magnetic_order": "none"}, "notes_on_the_results": {"notes": ["The gap of these bands, 0.65 eV, is well under HSE06's with spin–orbit coupling, 1.47, but HSE06 can overstate the gaps of such compounds, so either may be the nearer.", "The remaining notes are on the crystal's structure and ground state.", "In our tests on compounds of Rh, Ir, Pd, Pt or Au with oxygen or a halogen, so narrow a gap in r²SCAN was typically 45 to 65% narrower than HSE06's, which may itself be too wide."], "on_the_method": {"known_error": "We have no test on bands as narrow as its holes', whose masses depend strongly on the functional, and whose real carriers often hop as small polarons."}}, "run_times": {"this_property": ["r²SCAN single point with band energies, 2 runs (9 atoms, 6×6×6 k-mesh): 23 s (bands at 65 k-points) and 24 s (bands at 83 k-points) on 4 vCPUs (Intel Xeon).", "r²SCAN single point with band energies, 3 runs (9 atoms, 6×6×6 k-mesh): from 12 s (bands at 320 k-points) to 23 s (bands at 288 k-points) on 16 vCPUs, summing to 53 s.", "BoltzTraP2, band interpolation and Boltzmann transport (9 atoms, 3 bands, 396 irreducible k-points): 6 s on 4 vCPUs (Intel Xeon).", "Together these used 18 vCPU-minutes."]}}